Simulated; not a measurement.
{"series": "Wet etching by F⁻, with 3 further water molecules: Ge(GeH₃)–GeH₃, with OH or F on the centre", "what_changes": "the number of F groups on the centre", "about": "These values are gathered from the members' own records, and the series may have further members that aren't given here. A pair of members is compared in the methods that have both. The methods disagree on it if two put it in opposite orders, each by more than any stated margin, and it's otherwise too close to tell if one is within that margin. Signs are counted likewise. A percentage is null where the mean size is within the margin. Agreement between methods doesn't show that they're right.", "quantities": [{"quantity": "the free-energy barrier at 25 °C, in kJ/mol, as the largest rise from the separate reactants, their complex or an intermediate", "methods_and_checks": ["Each cluster is a free molecule, whose name gives the bond that breaks after a dash, or as atoms 1 and 2 of its SMILES, and one step's rate isn't a film's etch rate. The functionals' values are def2-TZVPD single points by PySCF 2.15.1, in SMD water unless another continuum is named, on B3LYP-D4's structures, which a learned potential proposed, and with B3LYP-D4's vibrations. Any CCSD(T) is Psi4 1.11's DLPNO, with MP2's correction to the basis limit and ωB97M-V's solvation. The separate reactants are the cluster alone, and the etchant with its waters, each at 1 mol/L but for water, which is pure. Every method's barrier is along the path whose top is the lowest found by ωB97M-V, though it may start from a minimum beside that path, and every method's highest free energy is on that same path, which needn't be the lowest by the other methods. These calculations missed their check against measurements. ωB97M-V's barriers are 13 kJ/mol (17%) off on average for molecules in water, and order 49 of 53 clearly different pairs rightly, but its differences are about as far off as the measured ones are large. Against films' etch rates it's 27 kJ/mol (30%) off for Si, Ge and their compounds, and 44 (54%) too low for metals' oxides. It orders only 24 of 35 clear pairs of films rightly, and wrongly makes nitride faster than silica in dilute HF, and Ge slower than Si in H₂O₂."], "members": [{"member": "Ge(GeH₃)(OH)₂–GeH₃", "note": "Direct.", "ωB97M-V": 117.9, "PBE0-D3(BJ)": 114.9, "r²SCAN-D4": 101.5, "LC-ωPBE-D3(BJ)": 131.3, "ωB97M-V in C-PCM": 99.1}, {"member": "Ge(GeH₃)(OH)F–GeH₃", "note": "Associative.", "ωB97M-V": 120.9, "LC-ωPBE-D3(BJ)": 149.3}, {"member": "Ge(GeH₃)F₂–GeH₃", "note": "Associative. Its record lists a doubt.", "ωB97M-V": 124.6, "PBE0-D3(BJ)": 132.5, "r²SCAN-D4": 117.2, "LC-ωPBE-D3(BJ)": 148.3, "ωB97M-V in C-PCM": 110.6}]}, {"quantity": "the path's highest free energy above the separate reactants at 25 °C, in kJ/mol", "methods_and_checks": ["Each cluster is a free molecule, whose name gives the bond that breaks after a dash, or as atoms 1 and 2 of its SMILES, and one step's rate isn't a film's etch rate. The functionals' values are def2-TZVPD single points by PySCF 2.15.1, in SMD water unless another continuum is named, on B3LYP-D4's structures, which a learned potential proposed, and with B3LYP-D4's vibrations. Any CCSD(T) is Psi4 1.11's DLPNO, with MP2's correction to the basis limit and ωB97M-V's solvation. The separate reactants are the cluster alone, and the etchant with its waters, each at 1 mol/L but for water, which is pure. Every method's barrier is along the path whose top is the lowest found by ωB97M-V, though it may start from a minimum beside that path, and every method's highest free energy is on that same path, which needn't be the lowest by the other methods. These calculations missed their check against measurements. ωB97M-V's barriers are 13 kJ/mol (17%) off on average for molecules in water, and order 49 of 53 clearly different pairs rightly, but its differences are about as far off as the measured ones are large. Against films' etch rates it's 27 kJ/mol (30%) off for Si, Ge and their compounds, and 44 (54%) too low for metals' oxides. It orders only 24 of 35 clear pairs of films rightly, and wrongly makes nitride faster than silica in dilute HF, and Ge slower than Si in H₂O₂."], "members": [{"member": "Ge(GeH₃)(OH)₂–GeH₃", "ωB97M-V": 117.9, "PBE0-D3(BJ)": 114.9, "r²SCAN-D4": 101.5, "LC-ωPBE-D3(BJ)": 131.3, "ωB97M-V in C-PCM": 99.1}, {"member": "Ge(GeH₃)(OH)F–GeH₃", "ωB97M-V": 120.9, "LC-ωPBE-D3(BJ)": 149.3}, {"member": "Ge(GeH₃)F₂–GeH₃", "ωB97M-V": 124.6, "PBE0-D3(BJ)": 132.5, "r²SCAN-D4": 117.2, "LC-ωPBE-D3(BJ)": 148.3, "ωB97M-V in C-PCM": 110.6}]}]}